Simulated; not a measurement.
{"material": "Pbcn W₂C(010) on Pa-3 SrN₂O₆(111)", "family": "metals on semiconductors and insulators", "design": {"substrate": "SrN2O6", "film": "W2C", "fit": 1}, "method": "One abrupt interface between two stoichiometric slabs in vacuum, at 0 K, with the film strained to the substrate. Indices are on the axes of each space group's standard setting. Each crystal was relaxed beforehand in r²SCAN+rVV10 in VASP. The learned potential PET-MAD ranked its faces and endings, and with D3 chose the arrangement, and but for magnetic metals and some other magnets set the film's thinning and inner displacements and each slab's far face, which DFT holds as they are. r²SCAN+rVV10 in our DFT code (PAW, 480 eV, dipole correction) relaxed up to 6 Å on each side of the interface, and the same atoms of each slab alone, for up to three pairs of endings. The values are those of the pair with the highest work of separation less the cost of its two cuts, which is the potential's less what the bare slabs gain in DFT. Band edges are those of the unstrained bulk crystals in HSE06, plus any spin–orbit shift from r²SCAN in VASP, lined up by the atoms' potentials in each slab's middle, and followed to the interface along any field there.", "check_against_measurements": {"summary": "The barriers were compared with published measurements on 249 pairs, whatever face was measured and with a pair's two barriers related by its measured gap, and were 0.45 eV off for electrons and 0.53 for holes (root mean square), with the largest misses on wide gaps. Their differences between two substrates under one metal beat predicting none, though for electrons only narrowly without the gaps of over 5 eV, but those between two metals on one substrate didn't: they were 0.44 eV off against 0.38, though 70% of those measured at 0.2 eV or more had the right sign. The works were compared with those of 62 pairs, mostly from liquid drops on ceramics or glass and then raised by 28% (the median by which the solid metals' calculated surface energies exceed their liquids' measured surface tensions), and were 0.76 J/m² too high on average, most of all on nitrides, SiC and diamond, and their differences were worse than predicting none (1.04 against 0.54 J/m²). The dipole is unchecked. Where two metals' barriers were calculated to differ by 0.65 eV or more, the measured difference was typically a third of that, so a ranking of metals is the calculation's, and may not hold in real contacts. The 25 electron barriers that were calculated at 0.6 eV or less, with 1.5 eV or more for holes, were 0.5 eV too low on average. About a fifth of the library was added after this comparison: most of its magnets, ordered alloys and semimetals, every crystal of over 24 atoms, and those with Pr, Nd or a noble gas. Eleven electron barriers with those metals, seven of them Cr's, were then 0.77 eV off, or 0.43 without Cr on BN, which was 2.2 eV too low. Three more were stopped unfinished.", "properties": {"electron barrier": {"bar": "missed, with an error in a change of substrate of 0.63 eV, against a bar of 0.40 and 1.31 for predicting no change", "least_change_taken_as_resolved": "0.65 eV"}, "hole barrier": {"bar": "missed, with an error in a change of substrate of 0.80 eV, against a bar of 0.40 and 1.71 for predicting no change", "least_change_taken_as_resolved": "0.8 eV"}}, "failed": {"a barrier's change between two metals on one substrate": "an error of 0.44 eV, against a bar of 0.40 and 0.38 for predicting no change", "work of separation": "an error in a change of 1.04 J/m², against a bar of 0.45 and 0.54 for predicting no change"}}, "known_limit": "Against measurements of liquid metals on crystals with a gap, this method's works of separation did worse than predicting no change. They are those of ideal, clean faces, and can be many times the measured ones, above all on diamond, SiC and nitrides.", "warnings": ["Only those faces of SrN₂O₆ that have small cells were tried, so it may have one of lower energy.", "Nothing tests how far the two crystals would react in time, or whether this interface could be grown. Other faces, endings or oxygen contents can give very different values."], "caution": "Some of these results are doubtful; see the notes after them.", "substrate": {"formula": "SrN2O6", "space_group": "Pa-3", "lattice_lengths_A": [7.684, 7.684, 7.684], "face": "(111)", "cells_in_the_ending": 1, "outer_planes_before_relaxing": "O₆, N₃ at 0.6 Å, NO₆ at 1.9 Å, Sr₄NO₃ at 2.2 Å", "on_the_relaxed_bare_face": "each element's outermost atom lies at a depth of 0.0 Å for O, 0.6 Å for N and 2.0 Å for Sr", "hse06_gap_eV": 5.78, "r2scan_rvv10_gap_without_spin_orbit_coupling_eV": 4.31, "spin_orbit_coupling_included": true, "bare_ionisation_energy_eV": 9.88, "bare_electron_affinity_eV": 4.1}, "film": {"formula": "W2C", "space_group": "Pbcn", "lattice_lengths_A": [4.705, 6.063, 5.194], "face": "(010)", "cells_in_the_ending": 1, "outer_planes_before_relaxing": "W₂C, W₂C at 1.6 Å", "on_the_relaxed_bare_face": "each element's outermost atom lies at a depth of 0.0 Å for C and 0.2 Å for W", "note": "The lattice lengths are the unstrained crystal's, and the bare levels the strained film's.", "bare_work_function_eV": 4.72}, "fit": "4 cells of W₂C(010) on 1 of SrN₂O₆(111), with [20-1] along [10-1], in 102.3 Å² and 276 atoms; the film is strained by +4.6% and +0.0% in the plane and −2.1% along its normal", "values": {"electron_barrier_eV": 1.76, "hole_barrier_eV": 4.02, "work_of_separation_J_per_m2": 2.86, "shortest_distance_across_A": 1.75, "interface_dipole_eV": -1.14}, "standard_errors": {"work_of_separation_J_per_m2": 0.25, "electron_barrier_eV": 0.2, "hole_barrier_eV": 0.2, "interface_dipole_eV": 0.04, "shortest_distance_across_A": 0.02}, "definitions": {"electron_barrier_eV": "The substrate's conduction edge less the Fermi level.", "hole_barrier_eV": "The Fermi level less the substrate's valence edge.", "work_of_separation_J_per_m2": "The energy to part the interface into two relaxed slabs, with the film still strained.", "shortest_distance_across_A": "The shortest distance between an atom of the substrate and one of the film.", "interface_dipole_eV": "How far joining raises the film's levels against the substrate's, from where a common vacuum level puts them.", "standard_errors": "Rough allowances for tied endings, a field in a slab, charge in r²SCAN's bands or a semimetal's gap on the k-mesh. They aren't statistical, and leave out the method's own error."}, "search": ["the learned potential PET-MAD, with D3's dispersion, relaxed 32 placings of 2 pairs of endings, and has a work of separation of 2.07 J/m² for this one", "SrN₂O₆ ends, before relaxing and in one cell of its face, in O₆, N₃ at 0.6 Å, NO₆ at 1.9 Å, Sr₄NO₃ at 2.2 Å", "W₂C ends, before relaxing and in one cell of its face, in W₂C, W₂C at 1.6 Å"], "other_endings": ["in the same DFT with W₂C ending in W₂C, W₂C at 1.5 Å, which ranks 0.45 J/m² behind: electron barrier 1.37 eV, hole barrier 4.41 eV, dipole −1.07 eV and work of separation 2.36 J/m², with a bare work function of 4.40 eV for W₂C and W–N nearest across (its joined cell's furthest atom, of O, moved 2.52 Å; less sure, for a rearranged joined cell and the start of a reaction or of mixing)", "another pair of endings ties with the first, in this ranking or in the potential's alone, so its values could have come first"], "bonding": "shortest distance across 1.75 Å (W–O, the film's atom first); contacts within 1.17 times their covalent radii and 0.7 Å of both atoms' shortest: W–O 10.8 per nm² at 1.75–2.40 Å, W–N 2.9 per nm² at 1.99–2.62 Å", "structure": {"cell_A": [[10.867, 0.0, 0.0], [-5.433, 9.411, 0.0], [0.0, 0.0, 48.0]], "symbols": "O O O O O O N N N O O O N O O O Sr Sr Sr Sr O O O N O O O N N N O O O O O O O O O O O O N N N O O O N O O O Sr Sr Sr Sr O O O N O O O N N N O O O O O O O O O O O O N N N O O O N O O O Sr Sr Sr Sr O O O N O O O N N N O O O O O O O O O O O O N N N O O O N O O O Sr Sr Sr Sr O O O N O O O N N N O O O O O O O O O O O O N N N O O O N O O O Sr Sr Sr Sr O O O N O O O N N N O O O O O O C W W W W C C W W W W C C W W W W C C W W W W C C W W W W C C W W W W C C W W W W C C W W W W C C W W W W C C W W W W C C W W W W C C W W W W C C W W W W C C W W W W C C W W W W C C W W W W C", "substrate_atoms": 180, "positions_from_the_learned_potential_A": [[3.96, 6.55, 7.02], [3.21, 0.15, 7.0], [9.08, 2.73, 7.0], [-1.39, 7.55, 6.97], [-0.44, 4.44, 6.97], [1.8, 6.83, 6.97], [-1.68, 8.59, 7.57], [-1.19, 3.68, 7.57], [2.84, 6.57, 7.57], [-1.38, 3.85, 8.82], [2.78, 6.3, 8.82], [-1.42, 8.68, 8.81], [10.86, 0.0, 8.8], [-4.43, 8.67, 8.82], [0.13, 1.24, 8.8], [4.28, 8.91, 8.82], [0.0, 6.27, 8.89], [5.36, 6.28, 9.14], [2.75, 1.5, 9.13], [8.18, 1.63, 9.14], [4.31, 3.71, 8.77], [5.48, 1.89, 8.79], [6.48, 3.81, 8.8], [5.42, 3.14, 8.78], [1.39, 8.74, 9.34], [-2.85, 6.25, 9.34], [1.44, 3.83, 9.34], [1.74, 4.09, 10.52], [1.01, 8.87, 10.53], [-2.76, 5.86, 10.53], [1.28, 5.1, 11.09], [0.36, 7.96, 11.09], [-1.65, 5.76, 11.08], [7.06, 5.58, 11.17], [2.52, 3.33, 11.16], [6.73, 0.51, 11.16], [3.8, 0.62, 11.39], [8.44, 2.99, 11.39], [4.06, 5.81, 11.4], [9.59, 1.15, 11.42], [5.08, 7.73, 11.43], [1.64, 0.55, 11.42], [9.18, 2.18, 12.0], [4.39, 6.86, 12.0], [2.73, 0.37, 12.0], [4.02, 7.03, 13.18], [-2.67, 9.38, 13.18], [-1.35, 2.41, 13.18], [5.43, 3.14, 13.37], [6.5, 2.47, 13.37], [5.48, 4.4, 13.37], [4.32, 2.55, 13.37], [-0.0, 0.0, 13.52], [5.43, 0.0, 13.52], [-2.72, 4.71, 13.52], [2.72, 4.71, 13.52], [-1.07, 6.95, 13.66], [-0.05, 5.02, 13.66], [1.11, 6.86, 13.66], [0.0, 6.27, 13.67], [1.41, 2.38, 13.86], [8.1, 0.03, 13.86], [6.79, 7.0, 13.86], [-3.74, 7.25, 15.05], [1.03, 2.54, 15.05], [2.72, 9.03, 15.05], [-4.13, 8.31, 15.6], [0.3, 1.68, 15.6], [3.83, 8.83, 15.6], [1.65, 8.8, 15.68], [-3.02, 6.44, 15.68], [1.36, 3.58, 15.68], [-1.65, 3.75, 15.79], [3.02, 6.11, 15.79], [-1.36, 8.97, 15.79], [4.13, 4.23, 15.87], [5.13, 1.46, 15.87], [7.04, 3.72, 15.87], [3.74, 5.3, 16.43], [4.41, 0.59, 16.43], [8.15, 3.52, 16.43], [4.02, 0.76, 17.61], [8.2, 3.1, 17.61], [4.08, 5.55, 17.61], [0.0, 6.27, 17.81], [1.07, 5.6, 17.81], [0.05, 7.53, 17.81], [-1.11, 5.69, 17.81], [5.43, 3.14, 17.95], [0.0, 3.14, 17.95], [2.72, 7.84, 17.95], [-2.72, 7.84, 17.95], [9.8, 0.67, 18.1], [5.39, 8.15, 18.1], [1.11, 0.59, 18.1], [-0.0, 0.0, 18.1], [6.85, 5.51, 18.3], [2.67, 3.17, 18.3], [6.79, 0.72, 18.3], [7.12, 0.98, 19.48], [6.46, 5.68, 19.48], [2.72, 2.75, 19.48], [6.74, 2.04, 20.04], [5.73, 4.82, 20.04], [3.83, 2.56, 20.04], [1.65, 2.53, 20.11], [7.85, 0.17, 20.11], [6.8, 6.72, 20.11], [3.78, 6.88, 20.23], [-2.42, 9.25, 20.23], [-1.36, 2.69, 20.23], [-1.3, 7.37, 20.31], [-0.3, 4.6, 20.31], [1.6, 6.85, 20.31], [-1.69, 8.43, 20.86], [-1.03, 3.73, 20.86], [2.72, 6.66, 20.86], [-1.41, 3.9, 22.05], [2.76, 6.24, 22.05], [-1.35, 8.69, 22.05], [-0.0, 0.0, 22.24], [-4.37, 8.74, 22.24], [0.05, 1.26, 22.24], [4.32, 8.82, 22.24], [0.0, 6.27, 22.39], [5.43, 6.27, 22.39], [2.72, 1.57, 22.39], [8.15, 1.57, 22.39], [4.37, 3.81, 22.54], [5.39, 1.88, 22.54], [6.55, 3.72, 22.54], [5.43, 3.14, 22.54], [1.41, 8.65, 22.73], [-2.76, 6.31, 22.73], [1.35, 3.86, 22.73], [1.73, 4.16, 23.88], [1.03, 8.81, 23.91], [-2.71, 5.87, 23.89], [1.41, 5.25, 24.4], [0.29, 7.97, 24.46], [-1.61, 5.66, 24.46], [7.08, 5.62, 24.52], [2.42, 3.34, 24.54], [6.85, 0.4, 24.57], [3.8, 0.78, 24.88], [8.46, 2.82, 24.7], [4.25, 5.85, 24.72], [9.55, 0.96, 24.9], [5.29, 7.75, 24.81], [1.63, 0.64, 24.97], [9.09, 1.99, 25.4], [4.58, 6.88, 25.34], [2.75, 0.57, 25.53], [4.15, 7.05, 26.52], [2.82, 0.26, 26.74], [9.23, 2.21, 26.64], [5.37, 3.27, 27.08], [6.4, 2.6, 26.83], [5.44, 4.51, 27.14], [4.27, 2.69, 27.25], [5.41, 9.36, 26.99], [5.54, 0.04, 26.85], [8.13, 4.6, 26.6], [2.78, 4.85, 26.62], [-1.04, 7.01, 27.03], [-0.12, 5.06, 26.74], [1.13, 6.82, 27.03], [-0.01, 6.29, 26.93], [0.93, 2.43, 27.51], [2.83, 9.07, 27.79], [-3.81, 7.21, 27.13], [-3.31, 7.15, 28.25], [0.57, 3.26, 28.35], [2.47, 8.83, 28.94], [-2.79, 8.09, 28.88], [-0.59, 3.26, 28.89], [5.17, 7.92, 29.2], [5.91, 1.0, 29.22], [-3.27, 6.02, 28.89], [1.43, 4.15, 28.74], [6.43, 0.83, 41.03], [8.14, 1.86, 40.75], [7.46, 4.48, 40.76], [1.56, 8.81, 39.47], [5.88, 2.23, 39.46], [-1.04, 1.99, 39.48], [3.04, 9.05, 37.96], [7.26, 4.55, 37.97], [8.32, 1.8, 37.97], [5.85, 2.23, 36.47], [1.58, 8.82, 36.47], [7.79, 3.17, 36.46], [6.45, 0.81, 35.01], [8.37, 1.76, 35.0], [7.22, 4.59, 35.0], [1.52, 8.84, 33.49], [5.92, 2.2, 33.52], [-1.07, 2.01, 33.53], [3.01, 9.06, 31.99], [7.25, 4.61, 32.05], [8.34, 1.8, 32.01], [6.1, 2.21, 30.62], [1.5, 8.94, 30.49], [7.78, 3.28, 30.45], [2.36, 3.18, 41.03], [4.06, 4.21, 40.75], [3.38, 6.83, 40.76], [2.92, 1.76, 39.47], [1.8, 4.58, 39.46], [5.76, 4.35, 39.48], [4.4, 1.99, 37.96], [3.19, 6.9, 37.97], [4.25, 4.15, 37.97], [1.78, 4.58, 36.47], [2.94, 1.76, 36.47], [3.72, 5.53, 36.46], [2.36, 3.17, 35.01], [4.29, 4.12, 34.99], [3.15, 6.93, 34.99], [2.93, 1.8, 33.51], [1.82, 4.56, 33.53], [5.75, 4.36, 33.51], [4.49, 1.95, 31.97], [3.18, 6.9, 32.04], [4.3, 4.1, 32.0], [1.99, 4.51, 30.72], [2.68, 1.85, 30.83], [3.71, 5.5, 30.42], [5.07, 7.89, 41.03], [-4.09, 8.92, 40.75], [0.67, 2.13, 40.76], [5.64, 6.46, 39.47], [4.52, 9.29, 39.46], [-2.39, 9.05, 39.48], [-3.75, 6.7, 37.96], [0.47, 2.19, 37.97], [-3.9, 8.85, 37.97], [4.5, 9.29, 36.47], [5.66, 6.47, 36.47], [1.0, 0.82, 36.46], [5.08, 7.88, 35.01], [-3.86, 8.82, 35.0], [0.43, 2.22, 34.99], [5.61, 6.51, 33.49], [4.54, 9.26, 33.49], [-2.39, 9.04, 33.53], [-3.79, 6.72, 31.9], [0.4, 2.21, 32.05], [-3.91, 8.86, 32.07], [4.68, 9.2, 30.66], [5.38, 6.58, 30.62], [0.98, 0.82, 30.47], [-1.72, 5.53, 41.03], [-0.01, 6.57, 40.75], [-0.69, 9.19, 40.76], [-1.15, 4.11, 39.47], [-2.27, 6.94, 39.46], [1.68, 6.7, 39.48], [0.32, 4.35, 37.96], [-0.89, 9.25, 37.97], [0.17, 6.5, 37.97], [-2.3, 6.93, 36.47], [-1.13, 4.12, 36.47], [-0.36, 7.88, 36.46], [-1.72, 5.54, 35.01], [0.21, 6.47, 34.99], [-0.93, 9.3, 35.02], [-1.19, 4.16, 33.51], [-2.27, 6.89, 33.46], [1.67, 6.71, 33.52], [0.33, 4.35, 32.03], [-0.89, 9.24, 32.11], [0.25, 6.49, 31.98], [-2.04, 6.86, 30.64], [-1.27, 4.21, 30.69], [-0.34, 7.94, 30.52]], "relaxed_positions_A": [[3.96, 6.55, 7.02], [3.21, 0.15, 7.0], [9.08, 2.73, 7.0], [-1.39, 7.55, 6.97], [-0.44, 4.44, 6.97], [1.8, 6.83, 6.97], [-1.68, 8.59, 7.57], [-1.19, 3.68, 7.57], [2.84, 6.57, 7.57], [-1.38, 3.85, 8.82], [2.78, 6.3, 8.82], [-1.42, 8.68, 8.81], [10.86, 0.0, 8.8], [-4.43, 8.67, 8.82], [0.13, 1.24, 8.8], [4.28, 8.91, 8.82], [0.0, 6.27, 8.89], [5.36, 6.28, 9.14], [2.75, 1.5, 9.13], [8.18, 1.63, 9.14], [4.31, 3.71, 8.77], [5.48, 1.89, 8.79], [6.48, 3.81, 8.8], [5.42, 3.14, 8.78], [1.39, 8.74, 9.34], [-2.85, 6.25, 9.34], [1.44, 3.83, 9.34], [1.74, 4.09, 10.52], [1.01, 8.87, 10.53], [-2.76, 5.86, 10.53], [1.28, 5.1, 11.09], [0.36, 7.96, 11.09], [-1.65, 5.76, 11.08], [7.06, 5.58, 11.17], [2.52, 3.33, 11.16], [6.73, 0.51, 11.16], [3.8, 0.62, 11.39], [8.44, 2.99, 11.39], [4.06, 5.81, 11.4], [9.59, 1.15, 11.42], [5.08, 7.73, 11.43], [1.64, 0.55, 11.42], [9.18, 2.18, 12.0], [4.39, 6.86, 12.0], [2.73, 0.37, 12.0], [4.02, 7.03, 13.18], [-2.67, 9.38, 13.18], [-1.35, 2.41, 13.18], [5.43, 3.14, 13.37], [6.5, 2.47, 13.37], [5.48, 4.4, 13.37], [4.32, 2.55, 13.37], [0.0, 0.0, 13.52], [5.43, 0.0, 13.52], [-2.72, 4.71, 13.52], [2.72, 4.71, 13.52], [-1.07, 6.95, 13.66], [-0.05, 5.02, 13.66], [1.11, 6.86, 13.66], [0.0, 6.27, 13.67], [1.41, 2.38, 13.86], [8.1, 0.03, 13.86], [6.79, 7.0, 13.86], [-3.74, 7.25, 15.05], [1.03, 2.54, 15.05], [2.72, 9.03, 15.05], [-4.13, 8.31, 15.6], [0.3, 1.68, 15.6], [3.83, 8.83, 15.6], [1.65, 8.8, 15.68], [-3.02, 6.44, 15.68], [1.36, 3.58, 15.68], [-1.65, 3.75, 15.79], [3.02, 6.11, 15.79], [-1.36, 8.97, 15.79], [4.13, 4.23, 15.87], [5.13, 1.46, 15.87], [7.04, 3.72, 15.87], [3.74, 5.3, 16.43], [4.41, 0.59, 16.43], [8.15, 3.52, 16.43], [4.02, 0.76, 17.61], [8.2, 3.1, 17.61], [4.08, 5.55, 17.61], [0.0, 6.27, 17.81], [1.07, 5.6, 17.81], [0.05, 7.53, 17.81], [-1.11, 5.69, 17.81], [5.43, 3.14, 17.95], [0.0, 3.14, 17.95], [2.72, 7.84, 17.95], [-2.72, 7.84, 17.95], [9.8, 0.67, 18.1], [5.39, 8.15, 18.1], [1.11, 0.59, 18.1], [0.0, 0.0, 18.1], [6.85, 5.51, 18.3], [2.67, 3.17, 18.3], [6.79, 0.72, 18.3], [7.12, 0.98, 19.48], [6.46, 5.68, 19.48], [2.72, 2.75, 19.48], [6.74, 2.04, 20.04], [5.73, 4.82, 20.04], [3.83, 2.56, 20.04], [1.65, 2.53, 20.11], [7.85, 0.17, 20.11], [6.8, 6.72, 20.11], [3.78, 6.88, 20.23], [-2.42, 9.25, 20.23], [-1.36, 2.69, 20.23], [-1.3, 7.37, 20.31], [-0.3, 4.6, 20.31], [1.6, 6.85, 20.31], [-1.69, 8.43, 20.86], [-1.03, 3.73, 20.86], [2.72, 6.66, 20.86], [-1.41, 3.9, 22.05], [2.76, 6.24, 22.05], [-1.35, 8.69, 22.05], [0.0, 0.0, 22.24], [-4.37, 8.74, 22.24], [0.05, 1.26, 22.24], [4.32, 8.82, 22.24], [0.0, 6.27, 22.39], [5.43, 6.27, 22.39], [2.72, 1.57, 22.39], [8.15, 1.57, 22.39], [4.37, 3.81, 22.54], [5.39, 1.88, 22.54], [6.55, 3.72, 22.54], [5.43, 3.14, 22.54], [1.41, 8.65, 22.73], [-2.76, 6.31, 22.73], [1.35, 3.86, 22.73], [1.7, 4.12, 23.91], [1.09, 8.8, 23.94], [-2.73, 5.9, 23.91], [1.43, 5.24, 24.4], [0.39, 7.93, 24.51], [-1.61, 5.72, 24.47], [7.08, 5.65, 24.53], [2.33, 3.25, 24.57], [6.89, 0.41, 24.56], [3.86, 0.68, 24.55], [8.55, 2.97, 24.69], [4.22, 5.59, 24.81], [9.58, 1.06, 24.81], [5.0, 7.64, 24.75], [1.69, 0.44, 24.72], [9.23, 2.14, 25.34], [4.37, 6.72, 25.34], [2.84, 0.36, 25.22], [3.92, 6.95, 26.48], [2.97, -0.04, 26.4], [9.55, 2.38, 26.53], [5.45, 3.21, 26.87], [6.54, 2.64, 26.64], [5.44, 4.4, 27.28], [4.37, 2.58, 26.71], [5.38, 9.34, 26.82], [5.55, 0.06, 26.92], [8.2, 4.76, 26.72], [2.62, 4.57, 26.85], [-1.0, 6.94, 27.0], [0.02, 5.05, 26.7], [1.15, 6.8, 27.34], [0.06, 6.26, 27.0], [1.62, 1.47, 28.5], [2.46, 9.59, 27.87], [-4.02, 7.11, 26.97], [-3.87, 7.41, 28.22], [1.59, 2.02, 27.4], [2.28, 9.47, 29.14], [-2.85, 8.17, 28.66], [-1.5, 4.71, 28.85], [4.73, 8.43, 29.12], [5.46, 1.53, 29.12], [-4.2, 6.57, 29.19], [1.73, 3.92, 29.14], [5.72, 1.44, 41.03], [7.43, 2.47, 40.75], [6.75, 5.09, 40.76], [0.85, 9.42, 39.46], [5.16, 2.84, 39.46], [-1.75, 2.6, 39.48], [2.33, 9.66, 37.96], [6.55, 5.15, 37.97], [7.61, 2.4, 37.97], [5.14, 2.84, 36.47], [0.87, 9.43, 36.47], [7.08, 3.78, 36.46], [5.72, 1.42, 34.99], [7.65, 2.38, 34.98], [6.52, 5.2, 34.99], [0.82, 9.45, 33.45], [5.15, 2.77, 33.45], [-1.75, 2.6, 33.5], [2.33, 9.65, 31.95], [6.54, 5.2, 32.09], [7.58, 2.41, 32.06], [5.4, 2.74, 30.56], [0.81, 9.58, 30.49], [7.07, 3.84, 30.53], [1.64, 3.79, 41.03], [3.35, 4.82, 40.75], [2.67, 7.44, 40.76], [2.21, 2.36, 39.46], [1.09, 5.19, 39.46], [5.04, 4.95, 39.48], [3.68, 2.6, 37.96], [2.47, 7.51, 37.97], [3.54, 4.76, 37.97], [1.07, 5.19, 36.47], [2.23, 2.37, 36.47], [3.01, 6.13, 36.46], [1.66, 3.77, 35.0], [3.57, 4.72, 34.98], [2.42, 7.53, 35.0], [2.2, 2.41, 33.44], [1.11, 5.14, 33.47], [5.05, 4.96, 33.52], [3.63, 2.59, 31.77], [2.55, 7.49, 32.09], [3.56, 4.7, 32.05], [1.37, 5.1, 30.62], [1.9, 2.45, 30.45], [3.06, 6.16, 30.47], [4.36, 8.49, 41.03], [-4.8, 9.53, 40.75], [-0.05, 2.74, 40.76], [4.92, 7.07, 39.46], [3.8, 9.9, 39.46], [-3.11, 9.66, 39.48], [-4.47, 7.31, 37.96], [-0.24, 2.8, 37.97], [-4.61, 9.46, 37.97], [3.78, 9.9, 36.47], [4.95, 7.08, 36.47], [0.29, 1.43, 36.46], [4.35, 8.5, 35.01], [-4.57, 9.44, 34.98], [-0.27, 2.82, 34.98], [4.91, 7.14, 33.47], [3.83, 9.85, 33.45], [-3.11, 9.67, 33.49], [-4.45, 7.3, 31.91], [-0.26, 2.81, 32.03], [-4.61, 9.43, 32.05], [3.84, 9.7, 30.48], [4.78, 7.19, 30.54], [0.14, 1.38, 30.53], [-2.43, 6.14, 41.03], [-0.72, 7.17, 40.75], [-1.41, 9.79, 40.76], [-1.87, 4.72, 39.46], [-2.99, 7.55, 39.46], [0.97, 7.31, 39.48], [-0.39, 4.96, 37.96], [-1.6, 9.86, 37.97], [-0.54, 7.11, 37.97], [-3.01, 7.54, 36.47], [-1.84, 4.72, 36.47], [-1.07, 8.49, 36.46], [-2.42, 6.15, 35.01], [-0.49, 7.1, 34.97], [-1.64, 9.88, 34.97], [-1.85, 4.76, 33.51], [-2.95, 7.51, 33.46], [0.98, 7.31, 33.48], [-0.36, 4.97, 31.9], [-1.64, 9.88, 32.0], [-0.52, 7.09, 31.99], [-2.77, 7.5, 30.6], [-1.99, 4.75, 30.53], [-0.94, 8.5, 30.49]], "largest_force_eV_per_A": 1.505}, "notes_on_the_results": {"warnings": ["The joined cell has rearranged, moving an atom of O in SrN₂O₆ by 3.5 Å, and another search could end elsewhere.", "The crystals have begun to react or mix, and the values include that. These atoms have lost at least half of their shortest bonds to their own crystal, and are bonded to the other: 1 N of SrN₂O₆ (from O to W) and 4 O of SrN₂O₆ (from N to W).", "Relaxation hadn't settled in the joined cell (1.50 eV/Å)."]}, "run_times": ["structure search with the learned potential PET-MAD and D3 (276 atoms): 1,850 s on 16 vCPUs (AMD EPYC).", "r²SCAN+rVV10 potentials and edges of a bulk crystal in our DFT code (36 atoms): 6 s on 16 vCPUs (AMD EPYC).", "HSE06 band edges of a bulk crystal in our DFT code (36 atoms): 16 s on 60 vCPUs (AMD EPYC).", "r²SCAN+rVV10 relaxation of a slab in our DFT code, 8 runs (96 to 276 atoms): 99 to 3,797 s each on 16 vCPUs (AMD EPYC, Intel Xeon).", "r²SCAN+rVV10 single point of a slab in our DFT code, 2 runs (276 atoms): 508 to 571 s each on 60 vCPUs (AMD EPYC, Intel Xeon).", "r²SCAN+rVV10 single point of a slab in our DFT code, 3 runs (96 to 180 atoms): 162 to 337 s each on 16 vCPUs (Intel Xeon)."]}